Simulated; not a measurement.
{"property": "ideal tensile strength", "host": "Sn", "host_structure": "white-tin-type", "load": "tension along [0 0 1]", "series": ["Ideal strengths of white-tin-type Sn", "The ideal strength of white-tin-type crystals in tension along [0 0 1]"], "definition": "The crystal is stretched along [0 0 1], which is z, with its atoms and the other five stresses relaxed. The x axis is along [1 0 0]. The ideal strength is the first peak of the true stress against the engineering strain, along a path that keeps the cell's periodicity and the symmetry that the load leaves. It is an upper bound for a crystal with no defects, and real ones usually fail far below it.", "method": "r²SCAN, PBEsol and RPBE each relaxed the crystal and followed its own path, in VASP 6.6.1 (a patched build), in a cell of 2 atoms with 13,824 k-points and Methfessel–Paxton smearing of 0.4 eV. All values are from plane waves to 600 eV and the PAW dataset Sn_d_GW. Stresses were corrected for the basis's Pulay stress. An optimiser of ours relaxed whatever the load's symmetry leaves free, until what was left should change the stress by about 1% or 0.02 GPa, though a point, even the peak, can be some 6% high where the crystal is about to give way. The highest point was then nudged, within that symmetry, and relaxed again more tightly. A fall of under 2% or 0.12 GPa isn't counted as a peak. The peak is the highest calculated point, so its strain can be off by half a step, and its stress can be about 2% low. The runs had no spin. r²SCAN's path was tested near its highest stress, and further back if it was unstable there. The test took the phonons by finite displacements (Phonopy), at the 16 wavevectors of a supercell of 32 atoms with 216 k-points, and long waves in every direction from the elastic constants under that stress. It misses instabilities at other wavevectors, and any that has healed by that strain. Wavevectors are in the conventional cell's reciprocal vectors. There is no spin–orbit coupling, zero-point motion or temperature.", "known_errors": "On the cases calculated so far, the main method missed its check against published measurements, most of them taken from abstracts or at second hand: the limit in tension should be at least the strength of the best whiskers, nanowires and sheets, and was 2.4 times that at the median of 31 axes. But it was over 10% below in 5, mostly fcc metals along [1 1 0], whose measurements are themselves doubtful. Over all, the order was right in 84% of the pairs whose measurements differ by over 30%. In a sample of cases, a finer k-mesh with less smearing moved most peaks by under 1%, but several metals' by up to 7%. Where a curve pauses, the mesh can also decide whether that pause counts as the first peak, and so change the value severalfold. Single points in a second code, our DFT code, on the same structures gave most peak stresses within 2%, and all over 1 GPa within 6%. A metal's first slope is less certain than its peak. ", "peak_stress_GPa": {"r2SCAN": 4.03, "PBEsol": 5.06, "RPBE": 3.51}, "agreement": "The methods span 1.55 GPa, or 37% of their mean size.", "strain_at_the_peak_percent": {"r2SCAN": 15.0, "PBEsol": 16.2, "RPBE": 15.0}, "how_the_path_ends": {"r2SCAN, PBEsol and RPBE": "The stress passes through a smooth peak."}, "earlier_instability": "In r²SCAN the path becomes unstable at about 4.0% strain and 2.22 GPa, which is 55% of its highest stress, by a long elastic wave that runs along about (0.7, -0.7, 0) in x, y and z and moves the atoms along (0.7, 0.7, 0). Beyond that the crystal would leave this path. It may fail there, or turn into a less symmetric form that carries more, which wasn't followed.", "peak_stress_over_modulus_under_this_load_r2SCAN": 0.054, "unstrained_crystal": {"space_group": "I4_1/amd (141)", "conventional_cell_to_which_the_indices_refer": {"r2SCAN": {"a_ang": 5.887, "c_ang": 3.192}, "PBEsol": {"a_ang": 5.835, "c_ang": 3.154}, "RPBE": {"a_ang": 6.002, "c_ang": 3.248}}, "modulus_under_this_load_from_the_elastic_constants_r2SCAN_GPa": 74, "the_same_from_a_parabola_through_the_path's_first_three_points_r2SCAN_GPa": 73, "structure_r2SCAN": {"cell_ang": [[-2.943, 2.943, 1.596], [2.943, -2.943, 1.596], [2.943, 2.943, -1.596]], "atoms_ang": ["Sn 0.000 0.000 0.000", "Sn 0.000 2.943 0.798"]}}, "path_r2SCAN": {"columns": ["strain_percent", "stress_GPa", "energy_meV_per_atom", "volume_change_percent", "strain_along_x_percent", "strain_along_y_percent", "the_Sn–Sn_bond_that_stretches_most_ang"], "rows": ["0.0 | 0.01 | 0.0 | 0.0 | 0.0 | 0.0 | 3.192", "1.0 | 0.7 | 0.6 | 0.5 | -0.3 | -0.3 | 3.224", "2.5 | 1.56 | 3.6 | 1.2 | -0.6 | -0.6 | 3.271", "5.0 | 2.64 | 12.7 | 2.4 | -1.2 | -1.2 | 3.351", "7.5 | 3.3 | 25.2 | 3.5 | -1.9 | -1.9 | 3.431", "10.0 | 3.73 | 39.8 | 4.8 | -2.4 | -2.4 | 3.511", "12.5 | 3.97 | 55.6 | 6.0 | -2.9 | -2.9 | 3.591", "15.0 | 4.03 | 71.8 | 7.2 | -3.5 | -3.5 | 3.67", "17.5 | 3.91 | 87.7 | 8.3 | -4.0 | -4.0 | 3.75", "20.0 | 3.62 | 102.6 | 9.4 | -4.5 | -4.5 | 3.83"]}, "tests_of_stability_r2SCAN": {"columns": ["strain_percent", "lowest_phonon", "stiffness_of_the_softest_long_wave_GPa"], "rows": ["2.5 | 0.90 THz at q = (0.5, 0.5, 0) | 5.4", "5.0 | 0.28i THz at q = (0.5, 0.5, 0.5) | -3.5", "7.5 | 1.25i THz at q = (0, 0, 0.5) | -10.6", "12.5 | 1.77i THz at q = (0, 0, 0.5) | -17.5"]}, "path_PBEsol_strain_percent_and_stress_GPa": "0.0 0.0; 1.0 0.78; 2.5 1.78; 5.0 3.03; 7.5 3.89; 10.0 4.47; 12.5 4.84; 15.0 5.04; 16.2 5.06; 17.5 5.04; 20.0 4.88", "path_RPBE_strain_percent_and_stress_GPa": "0.0 -0.01; 1.0 0.57; 2.5 1.32; 5.0 2.21; 7.5 2.82; 10.0 3.19; 12.5 3.44; 15.0 3.51; 17.5 3.46; 20.0 3.29", "at_the_highest_stress_r2SCAN": {"space_group": "I4_1/amd (141)", "stresses_xx_yy_zz_yz_xz_xy_GPa_tension_positive": [0.0, 0.0, 4.03, 0.0, 0.0, 0.0], "bonds_in_the_cell_with_their_lengths_unstrained_and_here_ang": ["2 Sn–Sn: 3.19 to 3.67", "4 Sn–Sn: 3.05 to 2.99"], "structure": {"cell_ang": [[-2.841, 2.841, 1.835], [2.841, -2.841, 1.835], [2.841, 2.841, -1.835]], "atoms_ang": ["Sn 0.000 0.000 0.000", "Sn 0.000 2.841 0.918"]}}, "run_times": ["r²SCAN relaxation of the crystal, in VASP (2 atoms): 1,141 s on 16 vCPUs (AMD EPYC).", "r²SCAN relaxations along the path, in VASP, 2 runs (2 atoms): 1,212 to 1,613 s each on 16 vCPUs (AMD EPYC).", "r²SCAN phonons and stiffness of the unstrained crystal, in VASP (32 atoms): 21,016 s on 32 vCPUs (AMD EPYC).", "r²SCAN phonons and stiffness of the strained crystal, in VASP, 4 runs (32 atoms): 9,066 to 19,076 s each on 32 vCPUs (AMD EPYC).", "PBEsol relaxation of the crystal, in VASP (2 atoms): 293 s on 16 vCPUs (AMD EPYC).", "PBEsol relaxations along the path, in VASP (2 atoms): 1,145 s on 16 vCPUs (AMD EPYC).", "RPBE relaxation of the crystal, in VASP (2 atoms): 143 s on 16 vCPUs (Intel Xeon).", "RPBE relaxations along the path, in VASP (2 atoms): 1,434 s on 16 vCPUs (AMD EPYC)."]}